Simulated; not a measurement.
{"series": "Covers on the 1.10 nm (100) film of CuAl2 (θ phase) with both faces ending in Al that, as cut, lies 1.09 Å above the next layer, of Al", "what_changes": "the element on its upper face, at 3.5 atoms per nm²", "about": "These values are gathered from the members' own records, and the series may have further members that aren't given here. A pair of members is compared in the methods that have both. The methods disagree on it if two put it in opposite orders, each by more than any stated margin, and it's otherwise too close to tell if one is within that margin. Signs are counted likewise. A percentage is null where the mean size is within the margin. Agreement between methods doesn't show that they're right.", "quantities": [{"quantity": "the change in the ballistic conductance along [001], in % of the bare film's", "methods_and_checks": ["Plane-wave DFT in VASP, for perfect, free-standing cuts through the crystal, relaxed in r²SCAN, and scaled to each other method's lattice. The cover has one atom in each repeat of the bare film, or 3.5 per nm². It's perfectly ordered, so it changes the bands but scatters nothing. Its atoms lie 4.8 Å apart, in rows that are 6.0 Å apart and run at 0° to [001] and 90° to [010]. Sizes are nominal. The ballistic conductance counts the open channels at 300 K, and isn't a resistivity. It hasn't been checked against measurements."], "members": [{"member": "Cl", "note": "An atom moved by 0.7 Å from the bare film, so this has partly rebuilt itself, and may no longer have the named faces or the crystal's packing.", "r²SCAN": -10.0, "PBEsol": -14.0, "RPBE": -14.0}, {"member": "F", "note": "An atom moved by 0.7 Å from the bare film, so this has partly rebuilt itself, and may no longer have the named faces or the crystal's packing.", "r²SCAN": -9.0, "PBEsol": -13.0, "RPBE": -13.0}, {"member": "H", "note": "An atom moved by 0.6 Å from the bare film, so this has partly rebuilt itself, and may no longer have the named faces or the crystal's packing.", "r²SCAN": -15.0, "PBEsol": -18.0, "RPBE": -19.0}, {"member": "N", "note": "An atom moved by 0.7 Å from the bare film, so this has partly rebuilt itself, and may no longer have the named faces or the crystal's packing.", "r²SCAN": -57.0, "PBEsol": -56.0, "RPBE": -56.0}, {"member": "O", "note": "An atom moved by 0.6 Å from the bare film, so this has partly rebuilt itself, and may no longer have the named faces or the crystal's packing.", "r²SCAN": -48.0, "PBEsol": -49.0, "RPBE": -49.0}], "agreement": {"margin": 3.0, "all methods": {"on_each_member's_sign": {"agree": 5, "disagree": 0}, "on_each_pair's_order": {"agree": 9, "disagree": 0, "too_close_to_tell": 1}}, "PBEsol against r²SCAN": {"on_each_member's_sign": {"agree": 5, "disagree": 0}, "on_each_pair's_order": {"agree": 9, "disagree": 0, "too_close_to_tell": 1}, "mean_difference": -2.2, "mean_absolute_difference_as_percent_of_the_mean_size": 9.4, "mean_absolute_difference_in_changes_between_members_as_percent_of_their_mean_size": 9.7}, "RPBE against r²SCAN": {"on_each_member's_sign": {"agree": 5, "disagree": 0}, "on_each_pair's_order": {"agree": 9, "disagree": 0, "too_close_to_tell": 1}, "mean_difference": -2.4, "mean_absolute_difference_as_percent_of_the_mean_size": 10.1, "mean_absolute_difference_in_changes_between_members_as_percent_of_their_mean_size": 9.7}}}, {"quantity": "the change in the ballistic conductance along [010], in % of the bare film's", "methods_and_checks": ["Plane-wave DFT in VASP, for perfect, free-standing cuts through the crystal, relaxed in r²SCAN, and scaled to each other method's lattice. The cover has one atom in each repeat of the bare film, or 3.5 per nm². It's perfectly ordered, so it changes the bands but scatters nothing. Its atoms lie 4.8 Å apart, in rows that are 6.0 Å apart and run at 0° to [001] and 90° to [010]. Sizes are nominal. The ballistic conductance counts the open channels at 300 K, and isn't a resistivity. It hasn't been checked against measurements."], "members": [{"member": "Cl", "note": "An atom moved by 0.7 Å from the bare film, so this has partly rebuilt itself, and may no longer have the named faces or the crystal's packing.", "r²SCAN": -14.0, "PBEsol": -20.0, "RPBE": -18.0}, {"member": "F", "note": "An atom moved by 0.7 Å from the bare film, so this has partly rebuilt itself, and may no longer have the named faces or the crystal's packing.", "r²SCAN": -13.0, "PBEsol": -18.0, "RPBE": -17.0}, {"member": "H", "note": "An atom moved by 0.6 Å from the bare film, so this has partly rebuilt itself, and may no longer have the named faces or the crystal's packing.", "r²SCAN": -16.0, "PBEsol": -23.0, "RPBE": -24.0}, {"member": "N", "note": "An atom moved by 0.7 Å from the bare film, so this has partly rebuilt itself, and may no longer have the named faces or the crystal's packing.", "r²SCAN": -47.0, "PBEsol": -49.0, "RPBE": -50.0}, {"member": "O", "note": "An atom moved by 0.6 Å from the bare film, so this has partly rebuilt itself, and may no longer have the named faces or the crystal's packing.", "r²SCAN": -43.0, "PBEsol": -45.0, "RPBE": -44.0}], "agreement": {"margin": 3.0, "all methods": {"on_each_member's_sign": {"agree": 5, "disagree": 0}, "on_each_pair's_order": {"agree": 7, "disagree": 0, "too_close_to_tell": 3}}, "PBEsol against r²SCAN": {"on_each_member's_sign": {"agree": 5, "disagree": 0}, "on_each_pair's_order": {"agree": 7, "disagree": 0, "too_close_to_tell": 3}, "mean_difference": -4.4, "mean_absolute_difference_as_percent_of_the_mean_size": 16.5, "mean_absolute_difference_in_changes_between_members_as_percent_of_their_mean_size": 14.4}, "RPBE against r²SCAN": {"on_each_member's_sign": {"agree": 5, "disagree": 0}, "on_each_pair's_order": {"agree": 7, "disagree": 0, "too_close_to_tell": 3}, "mean_difference": -4.0, "mean_absolute_difference_as_percent_of_the_mean_size": 15.0, "mean_absolute_difference_in_changes_between_members_as_percent_of_their_mean_size": 15.5}}}]}